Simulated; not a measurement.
{"formula": "Ba3LaIrO6", "space_group": "R-3c", "property": "elastic stiffness", "method": {"name": "r²SCAN, from the stresses under strains of about 1% with the atoms relaxed, at 0 K", "program": "dft", "known_error": "In our tests of r²SCAN on semiconductors and insulators without moments, the bulk modulus was typically 6% from the measured one (167 crystals), and the shear modulus 4%, mostly too high (57)."}, "notes": ["The constants are the independent ones, in Voigt's notation, with x along a and y in the plane of a and b.", "The first three moduli are a polycrystal's, as Hill's means of Reuss's and Voigt's bounds, and they give the sound speeds and the Debye temperature. The hydrostatic bulk modulus is a single crystal's, in the limit of zero pressure. The minimum conductivity is Cahill's estimate of what vibrations alone would carry in the same solid fully disordered, at high temperature, and isn't the crystal's.", "An elastically stable crystal can still have unstable vibrations.", "The values leave out spin–orbit coupling.", "The remaining notes are on the crystal's structure and ground state.", "In our tests on compounds of Rh, Ir, Pd, Pt or Au with oxygen or a halogen, the gap in r²SCAN was typically 30 to 50% narrower than HSE06's, which may itself be too wide.", "With spin–orbit coupling a gap in r²SCAN is usually too narrow, so it needn't be nearer the real one than the gap without."], "structure": {"cell": {"a": 10.362, "c": 11.957}, "sites": [["Ba", "18e", 0.3686, 0, 0.25], ["La", "6a", 0, 0, 0.25], ["Ir", "6b", 0, 0, 0], ["O", "36f", 0.0203, 0.174, 0.3932]], "relaxed_in": "r²SCAN", "starting_structure": "a guess, made by putting other elements into another crystal's structure, and relaxing or resizing it with learned potentials"}, "values": {"bulk_modulus_GPa": 104, "shear_modulus_GPa": 48.4, "young_modulus_GPa": 126, "poisson_ratio": 0.3, "elastically_stable": true, "elastic_constants_GPa": {"C11": 153, "C12": 72.3, "C13": 69.8, "C33": 219, "C44": 51.4, "C14": 5.9}, "density_g_per_cm3": 7.52, "hydrostatic_bulk_modulus_GPa": 103, "bulk_modulus_bounds_GPa": [103, 105], "shear_modulus_bounds_GPa": [47.2, 49.5], "universal_anisotropy_index": 0.27, "bulk_over_shear_modulus": 2.16, "young_moduli_along_x_y_z_GPa": [111, 111, 175], "linear_compressibilities_along_x_y_z_per_TPa": [3.76, 3.76, 2.17], "longitudinal_sound_speed_km_per_s": 4.74, "transverse_sound_speed_km_per_s": 2.54, "mean_sound_speed_km_per_s": 2.83, "debye_temperature_K": 329, "minimum_lattice_thermal_conductivity_W_per_m_K": 0.83}, "ground_state": {"method": "r²SCAN", "program": "dft", "energy_above_hull_meV_per_atom": 0, "magnetic_order": "none"}, "run_times": {"this_property": ["r²SCAN relaxation in a fixed cell for the elastic constants, 4 runs (22 atoms, 54 k-points, 4 steps): 16 to 19 s each on 16 vCPUs (AMD EPYC), summing to 72 s."]}}